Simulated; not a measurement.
{"series": "Cu in place of Al at the dislocations of Al", "what_changes": "the dislocation", "about": "These values are gathered from the members' own records, and the series may have further members that aren't given here. A pair of members is compared in the methods that have both. The methods disagree on it if two put it in opposite orders, each by more than any stated margin, and it's otherwise too close to tell if one is within that margin. Signs are counted likewise. A percentage is null where the mean size is within the margin. Agreement between methods doesn't show that they're right.", "quantities": [{"quantity": "the binding energy at the best place found, in eV (positive for attraction)", "methods_and_checks": ["Plane-wave PAW DFT, on periodic arrays of dislocations 1 to 4 nm apart. PBEsol relaxed the structures, or RPBE those of Fe, Co and Ni, and the other methods are single points. This kind of calculation narrowly missed its check against measurements. r²SCAN gave 9 of 13 bindings within a factor of 1.5 (median error 18%), while H in Al, N in Fe, O in Ta and Ag in Al were 36 to 70% too weak. Differences between like cases had 13 of 16 signs right, but a median error of 53%, where 50% was allowed. That covers only the hosts Al, Fe, Ni, Cu, Ag, Ta and W."], "members": [{"member": "1/2⟨110⟩ 60° dislocation", "PBEsol": 0.21, "r²SCAN": 0.21, "RPBE": 0.17}, {"member": "1/2⟨110⟩ edge dislocation", "PBEsol": 0.22, "r²SCAN": 0.23, "RPBE": 0.17}], "agreement": {"margin": 0.03, "all methods": {"on_each_member's_sign": {"agree": 2, "disagree": 0}, "on_each_pair's_order": {"agree": 0, "disagree": 0, "too_close_to_tell": 1}}, "r²SCAN against PBEsol": {"on_each_member's_sign": {"agree": 2, "disagree": 0}, "on_each_pair's_order": {"agree": 0, "disagree": 0, "too_close_to_tell": 1}, "mean_difference": 0.005, "mean_absolute_difference_as_percent_of_the_mean_size": 2.3, "mean_absolute_difference_in_changes_between_members_as_percent_of_their_mean_size": null}, "RPBE against PBEsol": {"on_each_member's_sign": {"agree": 2, "disagree": 0}, "on_each_pair's_order": {"agree": 0, "disagree": 0, "too_close_to_tell": 1}, "mean_difference": -0.045, "mean_absolute_difference_as_percent_of_the_mean_size": 20.9, "mean_absolute_difference_in_changes_between_members_as_percent_of_their_mean_size": null}}}]}